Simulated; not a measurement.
{"formula": "BaSi2S5", "space_group": "Fd-3m", "property": "dielectric response", "method": {"name": "r²SCAN perturbation theory for the field, and r²SCAN+rVV10 finite displacements for the vibrations, at 0 K", "program": "dft", "known_error": "In our tests against measurements, in r²SCAN, electronic permittivities of main-group and closed-shell compounds were typically 4% too high (65 crystals)."}, "notes": ["The indices and the reflectance, at normal incidence, hold well below the gap and above the vibrations, and the polarisability is by Clausius and Mossotti's relation.", "Tensors have x along a and y in the plane of a and b, and a Born tensor is that of the atom at its site's listed position, with a row for each direction of the field. An element's sites are numbered in the structure's order.", "The listed frequencies are harmonic, at Γ and transverse, with each degenerate set given once, and a negative one is imaginary. Stability away from Γ wasn't calculated.", "The remaining notes are on the crystal's structure and ground state.", "The gap in r²SCAN+rVV10 is typically 20 to 30% too narrow, by our tests."], "structure": {"origin_choice": 2, "cell": {"a": 14.706}, "sites": [["Ba", "16c", 0, 0, 0], ["Si", "32e", 0.2928, 0.2928, 0.2928], ["S", "32e", 0.2117, 0.2117, 0.2117], ["S", "48f", 0.4548, 0.125, 0.125]], "relaxed_in": "r²SCAN+rVV10", "starting_structure": "a guess, made by putting other elements into another crystal's structure, and relaxing or resizing it with learned potentials"}, "values": {"static_permittivity": null, "electronic_permittivity": 4.38, "ionic_permittivity": null, "refractive_index": 2.09, "principal_refractive_indices": [2.093, 2.093, 2.093], "birefringence": 0.0, "reflectance_below_the_gap": 0.125, "electronic_polarisability_Å3_per_formula_unit": 25.1, "static_permittivity_tensor": null, "electronic_permittivity_tensor": [[4.38, 0, 0], [0, 4.38, 0], [0, 0, 4.38]], "born_charges_e": [{"site": "Ba", "mean": 3.05, "tensor": [[3.05, -0.14, -0.14], [-0.14, 3.05, -0.14], [-0.14, -0.14, 3.05]]}, {"site": "Si", "mean": 2.46, "tensor": [[2.46, 0.26, 0.26], [0.26, 2.46, 0.26], [0.26, 0.26, 2.46]]}, {"site": "S1", "mean": -1.96, "tensor": [[-1.96, -0.46, -0.46], [-0.46, -1.96, -0.46], [-0.46, -0.46, -1.96]]}, {"site": "S2", "mean": -1.35, "tensor": [[-1.43, 0, 0], [0, -1.31, 0.72], [0, 0.72, -1.31]]}], "infrared_active_frequencies_cm-1": [67, 78, 171, 206, 242, 389, 539, 570], "permittivity_that_each_adds": null, "other_optical_frequencies_cm-1": [-29, 40, 74, 76, 90, 113, 127, 133, 147, 152, 174, 184, 192, 205, 212, 215, 247, 278, 287, 375, 376, 394, 465, 467, 533, 536, 557, 581, 613, 617], "highest_polar_longitudinal_frequency_cm-1": 597}, "ground_state": {"method": "r²SCAN+rVV10", "program": "dft", "energy_above_hull_meV_per_atom": 0, "magnetic_order": "none"}, "notes_on_the_results": {"notes": ["The static permittivity is too unsure to count as a result. A vibration at Γ is imaginary, at 29i cm⁻¹, so in r²SCAN+rVV10 the crystal would distort, unless zero-point motion or heat holds it. The ions' response holds only at a minimum. Moving the atoms along the vibration at 29i cm⁻¹ would lower the space group to I-42d, R32 or Ima2, or further, depending on how its components are combined. As calculated, the static permittivity would be 10.0.", "The lowest optical vibration's kinetic energy is 74% Ba and 22% S, and the highest one's 64% Si and 36% S.", "By site, the lowest vibration's kinetic energy is 74% Ba and 14% S1.", "The structure's symmetry forbids piezoelectricity."]}, "run_times": {"this_property": ["r²SCAN+rVV10 finite-difference Γ-point phonons with their ground state (32 atoms, 16 k-points): 60 s on 16 vCPUs (AMD EPYC).", "r²SCAN DFPT permittivity and Born charges with their ground state (32 atoms, 16 k-points, further k-points of its own for the field's response): 19 s on 16 vCPUs (AMD EPYC).", "Together these used 21 vCPU-minutes."]}}